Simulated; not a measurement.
{"property": "binding of a point defect to a dislocation", "host": "Pt", "host_structure": "fcc", "dislocation": "1/2⟨110⟩ 60° dislocation", "burgers_vector": "1/2⟨110⟩, 2.77 Å long", "line": "⟨110⟩", "glide_plane": "{111}", "defect": "Os in place of Pt", "series": ["Substitutes for Pt, and its vacancy, at the 1/2⟨110⟩ 60° dislocation in Pt, by defect", "Os in place of Pt at the dislocations of Pt, by dislocation", "Substitutional Os at the 1/2⟨110⟩ 60° dislocation in fcc elements, by host"], "definition": "The defect's energy in the perfect crystal less that at its best place found at the core, each over the same cell without it, so that a positive value means attraction. The defect is defined by the atoms added and removed, and may take any shape.", "cell": "A periodic cell of 630 atoms, 8.3 Å long along the line, has two straight dislocations of opposite sign. Each lies 22 Å from the nearest other, and the cell was strained to cancel its mean normal stresses across the line, which leaves shear stresses of up to 0.9 GPa. Like dislocations repeat every 42 Å on a glide plane, which makes a split or spread core narrower than a lone one. One dislocation takes the defect.", "method": "Plane-wave PAW DFT in our DFT code, at 0 K, with no vibrations or spin–orbit coupling. Every run has a cutoff of 330 eV (the middle of its fade, and below the program's default for many elements), with our DFT code's larger frozen core for Pt, and Gaussian smearing of 0.25 eV. PBEsol relaxed the structures, at its own lattice. The values in r²SCAN and RPBE are single points on those, scaled to each one's own volume. Each supercell's energy follows our DFT code's search for lower electronic states, magnetic ones included. The reference is a perfect supercell of 243 atoms with the same length along the line. Forces are under 0.02 eV/Å, with the atoms over 11 Å across the line from the defect held, on a 1×1×2 k-mesh that is shifted by a quarter step. Half-shifted meshes of 2×2×8 and 3×3×8 in the two cells, run from the same moments with no new search, change PBEsol's binding by -0.02 eV, which is added to each method's value. They also decide between places within 0.08 eV.", "search": "At the core the learned potential PET-MAD made 37 relaxations, from unlike sites and from random leaps. DFT relaxed 5 structures: the lowest of those and some sites picked for their strain or bonding. The perfect crystal was searched likewise, with 1 in DFT.", "known_errors": "This kind of calculation narrowly missed its check against measurements. r²SCAN gave 9 of 13 bindings within a factor of 1.5 (median error 18%), while H in Al, N in Fe, O in Ta and Ag in Al were 36 to 70% too weak. Differences between like cases had 13 of 16 signs right, but a median error of 53%, where 50% was allowed. That covers only the hosts Al, Fe, Ni, Cu, Ag, Ta and W. In a test with embedded-atom potentials, this cell bound a vacancy 15% more strongly in Al and 26% more strongly in Cu than a cell over twice as wide. In 5 DFT repeats, a line at least half as long again changed the binding by 0.015 eV (3%) on average. In 11 random cases, a search twice as wide and from another seed changed none by over 0.03 eV (3%). On nine bindings in Al, Cu, Mo and W, eight of them in smaller cells, r²SCAN in VASP differed by 0.012 eV (2%) on average, and by at most 0.035 eV (9%). On 27 in Al, Nb and Ta it differed by 0.029 eV (4%) on average, and most for Fe, whose moments differed too: by 0.12 eV (14%) in Ta, and by 0.23 eV in Nb, where our DFT code found no binding. In 58 tests of r²SCAN, PBEsol and RPBE on small cells, these settings gave forces within 0.5% of those at 600 eV with the default cores.", "doubts": ["Some of these results are doubtful; see the notes after them."], "binding_energy_eV": {"PBEsol": -0.01, "r²SCAN": -0.01, "RPBE": 0.0}, "agreement": "At least one is within 0.03 eV of zero, so the sign is unsure. They span 0.01 eV, or 150% of their mean size.", "by_place": {"about": "PBEsol's binding at each unlike place that it relaxed, on the relaxations' mesh, plus the finer meshes' change of the best place's binding. So the other rows can be 0.1 eV off.", "columns": ["x from the core's middle (Å)", "y", "the clean site's volume (% over the crystal's)", "nearest atoms", "binding (eV)"], "rows": [[1.8, -5.0, -1.1, "12 Pt at 2.68–2.76 Å", -0.01], [-7.7, -11.7, -0.2, "12 Pt at 2.71–2.77 Å", -0.01, "between the dislocations"], [-2.0, -0.5, -1.8, "11 Pt at 2.60–2.75 Å", -0.03], [2.5, -0.4, -0.4, "11 Pt at 2.59–2.80 Å", -0.1], [0.9, 2.0, 7.7, "12 Pt at 2.65–3.00 Å", -0.27]]}, "structures_in_PBEsol": {"about": "Of the main states. Atoms are given in Å from the guest, with z along the line, and at the core y normal to {111}. The crystal's nearest neighbours are 2.77 Å apart. A Löwdin charge depends on its basis, and suits only a comparison of the two places.", "clean_core": {"atoms_unlike_the_crystal's_by_common_neighbour_analysis_in_2.77_ang_of_line": {"hcp": 4, "other": 3}}, "at_the_core": {"ang_from_the_core's_middle": 5.3, "side": "the extra half-plane's (compressed)", "clean_site's_Voronoi_volume_percent_over_the_crystal's": -1.1, "nearest_atoms": "12 Pt at 2.68–2.76 Å", "ang_off_its_site": 0.01, "host_atoms_that_moved_over_0.3_bonds": 0, "Lowdin_charge_e": 0.18, "moment_added_to_the_cell_muB": 0.0, "atoms": ["Os 0.00 0.00 0.00", "Pt -2.32 -0.05 -1.33", "Pt 2.33 0.06 1.32", "Pt -2.32 -0.05 1.41", "Pt -0.79 2.23 -1.34", "Pt 0.79 -2.23 1.35", "Pt 2.33 0.07 -1.42", "Pt 0.78 -2.23 -1.39", "Pt 0.01 -0.01 2.74", "Pt 0.00 0.00 -2.75", "Pt 1.53 2.28 -0.03", "Pt -0.79 2.23 1.41", "Pt -1.55 -2.29 0.01", "Pt 3.16 -2.19 -0.07", "Pt -3.14 2.24 0.10", "Pt 1.55 2.33 2.75", "Pt -1.57 -2.33 -2.76", "Pt -1.57 -2.33 2.79", "Pt 1.55 2.33 -2.80"]}, "in_the_perfect_crystal": {"nearest_atoms": "12 Pt at 2.73–2.75 Å", "ang_off_its_site": 0.0, "host_atoms_that_moved_over_0.3_bonds": 0, "Lowdin_charge_e": 0.18, "moment_added_to_the_cell_muB": 0.0, "atoms": ["Os 0.00 0.00 0.00", "Pt 2.37 0.00 1.37", "Pt -2.37 0.00 -1.37", "Pt 0.79 -2.23 1.37", "Pt -1.58 -2.23 0.00", "Pt 0.79 -2.23 -1.37", "Pt -0.79 2.24 1.37", "Pt 1.58 2.24 0.00", "Pt 2.37 0.00 -1.37", "Pt -0.79 2.23 -1.37", "Pt -2.37 0.00 1.37", "Pt 0.00 0.00 2.75", "Pt 0.00 0.00 -2.75", "Pt 3.21 -2.27 0.00", "Pt -1.61 -2.27 -2.78", "Pt -1.61 -2.27 2.78", "Pt -3.21 2.27 0.00", "Pt 1.61 2.27 2.78", "Pt 1.60 2.28 -2.78"]}}, "notes_on_the_results": {"doubts": ["The defect is hardly bound or is repelled, so the value is only that of the best place tried, 5 Å from the core's middle, and would tend to zero farther out."]}, "run_times": ["PBEsol relaxation of the host alone in the dipole's cell, with a search for lower electronic states, in our DFT code (630 atoms): 167 s on one H200.", "a search of a defect's sites and shapes, with the learned potential PET-MAD, 2 runs (243 to 630 atoms): 170 to 174 s each on 16 vCPUs (AMD EPYC).", "PBEsol relaxation of the defect in the dipole's cell, with a search for lower electronic states, in our DFT code, 5 runs (630 atoms): 164 to 204 s each on one H100.", "PBEsol relaxation of the defect in the dipole's cell, with a search for lower electronic states, in our DFT code, which lacked memory, which ended unfinished: 2,196 s on 60 vCPUs (AMD EPYC).", "PBEsol single point of the host alone in the dipole's cell, on a finer mesh, in our DFT code (630 atoms): 90 s on one H200.", "PBEsol single point of the defect in the dipole's cell, on a finer mesh, in our DFT code, 2 runs (630 atoms): 166 to 168 s each on one H100.", "r²SCAN single point of the defect in the dipole's cell, with a search for lower electronic states, in our DFT code (630 atoms): 310 s on one H100.", "r²SCAN single point of the host alone in the dipole's cell, with a search for lower electronic states, in our DFT code (630 atoms): 267 s on one H100.", "RPBE single point of the defect in the dipole's cell, with a search for lower electronic states, in our DFT code (630 atoms): 159 s on one H100.", "RPBE single point of the host alone in the dipole's cell, with a search for lower electronic states, in our DFT code (630 atoms): 136 s on one H100.", "PBEsol relaxation of the host alone in the perfect supercell, with a search for lower electronic states, in our DFT code (243 atoms): 576 s on 16 vCPUs (AMD EPYC).", "PBEsol relaxation of the defect in the perfect supercell, with a search for lower electronic states, in our DFT code (243 atoms): 27 s on one H100.", "PBEsol single point of the host alone in the perfect supercell, on a finer mesh, in our DFT code (243 atoms): 25 s on one H200.", "PBEsol single point of the defect in the perfect supercell, on a finer mesh, in our DFT code (243 atoms): 28 s on one H100.", "r²SCAN single point of the defect in the perfect supercell, with a search for lower electronic states, in our DFT code (243 atoms): 46 s on one H100.", "r²SCAN single point of the host alone in the perfect supercell, with a search for lower electronic states, in our DFT code (243 atoms): 1,167 s on 16 vCPUs (AMD EPYC).", "RPBE single point of the defect in the perfect supercell, with a search for lower electronic states, in our DFT code (243 atoms): 24 s on one H100.", "RPBE single point of the host alone in the perfect supercell, with a search for lower electronic states, in our DFT code (243 atoms): 668 s on 16 vCPUs (AMD EPYC)."]}